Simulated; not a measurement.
{"property": "local vibrational modes of a defect", "host": "wurtzite GaN", "formula": "GaN", "defect": "Ca on a site of Ga paired with F on a site of N", "symbol": "Ca_Ga–F_N", "charge": "+1", "space_group_of_the_host": "P6_3mc", "series": ["Local modes of F on a site of N paired with another defect, in wurtzite GaN", "Local modes of Ca_Ga–F_N in wurtzite GaN, by charge", "Local modes of Ca_Ga–F_N(+1) across hosts"], "method": "Every value is calculated by DFT, and not measured, in the plane-wave PAW program VASP 6.6.1, and is in the meta-GGA r²SCAN unless it's under another method's name. The cell has 72 sites, on the lattice of r²SCAN in our DFT code, with one mean-value k-point, a cutoff of 500 eV and the PAW files Ca_sv_GW, F_GW_new, Ga_d_GW and N_GW_new. Its charge has a uniform background, and its forces no correction for that. Each run began with a rough one in PBEsol, from neutral atoms, whose mismatch in charge can set off a BRMIX warning there. The form and spin that it starts from were the lowest at this charge in HSE06, in a search of many sites, shapes and spins in our DFT code, on an earlier build, in which this charge is stable for some Fermi levels. That leaves out states whose carrier spreads into the host's bands. Such a search misses a lower form in about 4% of cases. r²SCAN relaxed that start, and moved the light atom (F#1) by ±0.02 Å along three axes. The other force constants began as the perfect supercell's in r²SCAN, with guessed springs for new bonds. Those that a local mode needs were then calculated, by further moves along it, until at least 95% of it lay along calculated moves. That analysis is by our own code. To compare methods, the screened hybrid HSE06 and the GGAs PBEsol and RPBE were each set to relax the defect in that cell, and to move it there along the highest of those modes, up to three (only the highest of a degenerate set), allowing for a small change in their shape. All keep that one lattice. Each method's own would change its values. There is no dispersion term, spin–orbit coupling, temperature or zero-point expansion of the lattice.", "lab_check": "For modes of heavier atoms, r²SCAN passed a check against 45 measured lines in semiconductors, with none in an oxide. It found no mode for one. Its harmonic values of the rest were 2.0% off on average and 9% at worst, and its changes between defects in one host were 8% off, with the right sign in 269 of the 270 that were over 3%. HSE06 was about 2% off, and PBEsol and RPBE 3 to 4% too low. Over both H and heavier atoms, 45 isotope shifts were 4.6% off. Most of the measured lines were read in abstracts, reviews and tables, and no mode in a gap of the host's bands was among them.", "known_error": "In 95 defects in oxides, nitrides and other crystals with wide gaps, a cell of about twice this size changed local modes by 0.5% on average and 2.6% at most, but for one that relaxed otherwise. A 2×2×2 k-mesh changed those of about 120 defects by 0.2% on average and 3% at most. Harder PAW files at 950 eV changed 115 defects' modes by 0.5% on average and 7% at most. Moving every atom changed three defects' by at most 0.2%. A mode near a band's edge can count as local in one cell and not in another, and one can be missed if it's weakly localised, above all in a gap, or if it lies mostly on a displaced neighbour. Under 1,000 cm⁻¹ HSE06's values, which come from its forces, are now and then rough. ", "definitions": "A local mode here lies outside the perfect crystal's phonon bands (over 1% above their top, or in a gap and 2.5% clear of them), and has at least 30% of its kinetic energy on the light atoms and their neighbours. The defect's other atoms may have modes of their own, which are given apart, and only where they were calculated and lie over 2% above the bands. The point group is that of the atoms within about 3 Å of the defect, to 0.05 Å. Modes that it makes degenerate are given as one, at their mean, since the cell's shape and its k-points can split them, and can lower the point group too. Wavenumbers are harmonic unless they're called anharmonic, and are for each element's commonest isotope. Whether a mode shows in infrared absorption or Raman scattering isn't calculated. A light atom's force constants and own wavenumbers are with every other atom held, along its three principal axes, and aren't lines of a spectrum. Its quartiles are those of the wavenumbers among which its kinetic energy along that axis is shared once all atoms move. Inside the host's bands these are rough, since they rest mostly on the perfect crystal's force constants, and are no sharp lines. A small v is a vacancy.", "structure_in_r²SCAN": {"shape": "One Ca lies on a 4-fold site of Ga, with 3 N at 2.20 to 2.24 Å and 1 F at 2.21 Å. One F lies 0.43 Å from a 4-fold site of N, with 3 Ga at 2.12 to 2.23 Å and 1 Ca at 2.21 Å. Those two atoms are 2.21 Å apart.", "point_group": "Cs", "atoms_Å": {"F#1": "0.000 0.000 0.000", "Ga#2": "1.503 1.232 0.848", "Ga#3": "-0.329 -1.923 0.846", "Ca#4": "-1.828 1.049 0.650", "Ga#5": "-0.333 0.191 -2.200"}, "largest_force_left_eV/Å": 0.005}, "electrons_in_r²SCAN": {"net_spin_μB": 0, "least_gap_within_one_spin_at_the_k_point_eV": 3.34, "energies_of_other_net_spins_above_it_unrelaxed_eV": {"2 μB": 3.36}}, "top_of_the_host's_phonon_bands_in_r²SCAN": "742 cm⁻¹, from the force constants of a perfect cell of 156 sites. Those lack the long-range field of the longest longitudinal optical waves, which may lie higher, or in a gap. Without that field a gap among the optical bands can also close, and a mode in it then isn't listed.", "local_modes": [{"r²SCAN_wavenumber_cm⁻¹": 413, "degeneracy": 1, "lies": "in the gap between the host's phonon bands, from 342 to 538 cm⁻¹", "motion": "It mainly stretches Ca#4–F#1.", "shares_of_its_kinetic_energy": {"F#1": 0.63, "Ca#4": 0.3}, "moves_for_a_longest_of_1": {"F#1": "0.84 -0.48 -0.27", "Ca#4": "-0.39 0.23 0.14"}, "changes_of_bonds_with_those_moves": {"F#1–Ga#2": -0.2, "F#1–Ga#3": -0.18, "F#1–Ca#4": 1.47}, "direction_of_F#1's_move": "74° from the c axis", "isotopes_in_r²SCAN": [{"change": "⁴⁴Ca in place of ⁴⁰Ca at Ca#4", "wavenumber_cm⁻¹": 408, "shift_cm⁻¹": -5.6}], "by_method_cm⁻¹": {"r²SCAN": 413, "HSE06": 407, "PBEsol": 397, "RPBE": 409}, "methods'_range_as_%_of_their_mean": 4.1}], "light_atoms_in_r²SCAN": [{"atom": "F#1", "neighbours_Å": {"Ga#2": 2.12, "Ga#3": 2.126, "Ca#4": 2.206, "Ga#5": 2.233}, "principal_axes": [{"axis": "-0.85 0.48 0.24", "force_constant_eV/Å²": 9.23, "own_wavenumber_cm⁻¹": 363, "quartiles_cm⁻¹": [260, 410, 410]}, {"axis": "0.50 0.86 0.06", "force_constant_eV/Å²": 5.03, "own_wavenumber_cm⁻¹": 268, "quartiles_cm⁻¹": [250, 260, 260]}, {"axis": "0.17 -0.17 0.97", "force_constant_eV/Å²": 3.74, "own_wavenumber_cm⁻¹": 231, "quartiles_cm⁻¹": [210, 210, 240]}]}], "bonds_by_method_Å": {"mean from F#1 to Ga#2 and Ga#3": {"r²SCAN": 2.123, "HSE06": 2.13, "PBEsol": 2.132, "RPBE": 2.136}}, "host_crystal": {"primitive_cell_Å": ["3.1839 0.0000 0.0000", "-1.5920 2.7574 0.0000", "0.0000 0.0000 5.1846"], "supercell_matrices": {"72 sites": [[-2, 1, 1], [2, -1, 1], [3, 3, 1]]}}, "run_times": ["r²SCAN relaxation, force constants and local modes, in VASP, in the small cell (72 atoms): 1,364 s on 16 vCPUs (AMD EPYC).", "HSE06 relaxation and displacements, in VASP, in the small cell (72 atoms): 2,436 s on 32 vCPUs (AMD EPYC).", "PBEsol relaxation and displacements, in VASP, in the small cell (72 atoms): 401 s on 16 vCPUs (AMD EPYC).", "RPBE relaxation and displacements, in VASP, in the small cell (72 atoms): 266 s on 16 vCPUs (AMD EPYC).", "r²SCAN single point at another spin, in VASP, in the small cell (72 atoms): 317 s on 16 vCPUs (AMD EPYC)."]}